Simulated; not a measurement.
{"property": "segregation of a dopant, solute or vacancy to a planar fault", "host": "AlN", "host_structure": "wurtzite", "fault": "I1 stacking fault on (0 0 0 1)", "guest": "Sn on a site of N, at a charge of −1", "series": ["Guests on sites of N at the I1 stacking fault on (0 0 0 1) in wurtzite AlN"], "definition": "A segregation energy is that of the cell with the guest at a site, less that with it at the reference, 13.4 Å from the fault's middle. A negative one means that the fault binds the guest. The cell has a uniform background of opposite charge, and no free carriers. The record is for this charge alone, which needn't be the stable one. The fault is polar: in r²SCAN an electron's potential energy steps by −0.291 eV across it, as the height rises towards the cation face. So a negative guest lies 0.291 eV higher anywhere below the fault, until free carriers screen the step. Its energies are shifted to count from the crystal on the other side, with the repeated cell's own field taken out. Every method takes r²SCAN's step, so they agree more than they otherwise would.", "method": "r²SCAN, with plane waves and PAW, in a fixed periodic cell of 264 sites, in which the faults lie 27 Å apart and the guest 10.8 Å from its images. The learned potential PET-MAD, which knows no charge, relaxed 24 starts, with the guest or its neighbours pushed off each site. r²SCAN relaxed every atom, from each ideal site and from a form off it, shaken and without symmetry. The plane waves faded out smoothly about a cutoff of 510 eV, with Gaussian smearing of 0.01 eV, and energies are taken to zero width. The k-mesh was 2×2×1, shifted off Γ. The DFT code's search for lower electronic states ran on each final structure, and included magnetic ones. HSE06 and PBEsol repeated the main sites as single points on r²SCAN's structures, at 480 and 480 eV. The structures were scaled by 1.002 for PBEsol, which brings the pure host to that functional's own volume. There is no spin–orbit coupling, and no vibration or temperature. Neighbours are listed out to 2.30 Å, or to 1.22 times the nearest one's distance if that is more.", "known_errors": "No segregation energy has been checked against a measurement. Wider or longer cells moved ten guests' energies by 0.003 eV (3%) on average, and at most by 0.019. A search with about three times the starts, and harder shakes, changed one of 32 cases drawn at random by over 0.01 eV: an interstitial H, by 0.08. None of those guests had a lone pair.", "segregation_energy_on_the_site_nearest_the_fault's_middle_eV": {"r2SCAN": -0.282, "HSE06": -0.286, "PBEsol": -0.254}, "agreement": "The methods agree on the sign. They span 0.032, or 12% of their mean size.", "sites": [{"height_ang": 0.95, "segregation_energy_eV": {"r2SCAN": -0.282, "HSE06": -0.286, "PBEsol": -0.254}, "r2SCAN": {"without_the_guest": {"stacking": "cubic", "neighbours_ang": "3 Al at 1.893, 1 Al at 1.911", "bader_charge_e": -2.5}, "neighbours_ang": "3 Al at 2.327, 1 Al at 2.353", "move_off_the_site_ang": 0.08, "bader_charge_e": -2.68, "gap_on_a_mesh_that_misses_the_band_edges_eV": 2.33}}, {"height_ang": -1.55, "segregation_energy_eV": {"r2SCAN": 0.09, "HSE06": 0.06, "PBEsol": 0.064}, "r2SCAN": {"without_the_guest": {"stacking": "hexagonal", "neighbours_ang": "3 Al at 1.889, 1 Al at 1.899", "bader_charge_e": -2.5}, "neighbours_ang": "3 Al at 2.319, 1 Al at 2.366", "move_off_the_site_ang": 0.02, "bader_charge_e": -2.64, "gap_on_a_mesh_that_misses_the_band_edges_eV": 2.14}}, {"height_ang": 3.45, "segregation_energy_eV": {"r2SCAN": 0.069}, "r2SCAN": {"without_the_guest": {"stacking": "hexagonal", "neighbours_ang": "3 Al at 1.889, 1 Al at 1.898", "bader_charge_e": -2.5}, "neighbours_ang": "3 Al at 2.320, 1 Al at 2.333", "move_off_the_site_ang": 0.01, "bader_charge_e": -2.72, "gap_on_a_mesh_that_misses_the_band_edges_eV": 2.54}}, {"height_ang": -4.04, "segregation_energy_eV": {"r2SCAN": 0.292}, "r2SCAN": {"without_the_guest": {"stacking": "hexagonal", "neighbours_ang": "3 Al at 1.889, 1 Al at 1.898", "bader_charge_e": -2.5}, "neighbours_ang": "3 Al at 2.324, 1 Al at 2.356", "move_off_the_site_ang": 0.05, "bader_charge_e": -2.7, "gap_on_a_mesh_that_misses_the_band_edges_eV": 2.29}}, {"height_ang": -11.52, "segregation_energy_eV": {"r2SCAN": 0.293}, "r2SCAN": {"without_the_guest": {"stacking": "hexagonal", "neighbours_ang": "3 Al at 1.889, 1 Al at 1.898", "bader_charge_e": -2.5}, "neighbours_ang": "3 Al at 2.323, 1 Al at 2.355", "move_off_the_site_ang": 0.05, "bader_charge_e": -2.7, "gap_on_a_mesh_that_misses_the_band_edges_eV": 2.21}}, {"height_ang": 13.41, "role": "the reference", "stands_at_eV": 0.0, "r2SCAN": {"without_the_guest": {"stacking": "hexagonal", "neighbours_ang": "3 Al at 1.889, 1 Al at 1.898", "bader_charge_e": -2.5}, "neighbours_ang": "3 Al at 2.323, 1 Al at 2.355", "move_off_the_site_ang": 0.05, "bader_charge_e": -2.7, "gap_on_a_mesh_that_misses_the_band_edges_eV": 2.23}}], "clean_fault_r2SCAN": {"energy_mJ_per_m2": 105, "expansion_along_the_normal_ang": 0.036, "volume_for_each_site_ang3": 10.42}, "perfect_crystal_r2SCAN": {"space_group": "P6_3mc (186)", "unstrained_cell_to_which_the_indices_refer": {"a_ang": 3.107, "b_ang": 3.107, "c_ang": 4.979, "alpha": 90.0, "beta": 90.0, "gamma": 120.0}, "bulk_modulus_at_fixed_shape_and_sites_GPa": 211, "unstrained_gap_eV": 4.91}, "structures_r2SCAN": {"about": "The atoms are those nearest the guest, in Å from it, with z along the fault's normal.", "cell_ang": [[9.321, -5.382, 0.0], [0.0, 10.763, 0.0], [-1.554, 0.897, 27.42]], "at_a_height_of_0.95_ang": ["Sn 0.000 0.000 0.000", "Al -1.886 1.089 0.820", "Al 1.886 1.089 0.820", "Al 0.000 -2.178 0.820", "Al 0.000 0.000 -2.353", "Al 0.000 0.000 2.983", "N 0.000 1.896 -2.575", "N -1.642 -0.948 -2.575", "N 1.642 -0.948 -2.575", "N 1.641 2.819 0.104", "N 3.262 0.012 0.104", "N -1.621 -2.831 0.104", "N 1.621 -2.831 0.104", "N -3.262 0.012 0.104", "N -1.641 2.819 0.104", "N -1.660 0.959 2.710", "N 1.660 0.959 2.710", "N 0.000 -1.917 2.710"], "at_the_reference": ["Sn 0.000 0.000 0.000", "Al -1.884 -1.088 0.816", "Al 0.000 2.175 0.816", "Al 1.884 -1.088 0.816", "Al 0.000 0.000 -2.355", "Al 0.000 0.000 2.969", "N 1.638 -0.945 -2.612", "N -1.637 -0.945 -2.612", "N 0.000 1.891 -2.612", "N 1.596 2.839 0.070", "N 3.257 -0.037 0.070", "N -1.661 -2.802 0.070", "N 1.661 -2.802 0.070", "N -3.257 -0.037 0.070", "N -1.596 2.839 0.070", "N 0.000 1.918 2.695", "N -1.661 -0.959 2.695", "N 1.661 -0.959 2.695"]}, "run_times": ["r²SCAN relaxation of the perfect crystal, in the DFT code (4 atoms): 10 s on 8 vCPUs (AMD EPYC).", "r²SCAN relaxation of a fault, with single points of it and of the perfect crystal, in the DFT code, 2 runs (22 to 38 atoms): 43 to 101 s each on 16 vCPUs (AMD EPYC).", "a search of a guest's sites and forms on the learned potential PET-MAD (264 atoms): 320 s on 16 vCPUs (Intel Xeon).", "r²SCAN runs of the wide cell without a guest, in the DFT code, 2 runs (264 atoms): 16 to 72 s each on 16 vCPUs (AMD EPYC).", "r²SCAN relaxation and single point of a guest at one site, in the DFT code, 12 runs (264 atoms): 218 to 711 s each on 16 vCPUs (AMD EPYC, Intel Xeon).", "HSE06 single points on r²SCAN's structures, in the DFT code (264 atoms): 61 s on one H100.", "PBEsol search for the perfect crystal's volume, in the DFT code (4 atoms): 4 s on 8 vCPUs (AMD EPYC).", "PBEsol single points on r²SCAN's structures, in the DFT code, 3 runs (264 atoms): 125 to 190 s each on 16 vCPUs (AMD EPYC, Intel Xeon)."]}